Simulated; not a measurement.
{"title": "Ordered monolayers of R–PO(OH)₂ (R = dodecyl) on bare Cu(100)", "method": "Plane-wave PAW DFT in VASP 6.6.1, at 0 K with no vibrations. rev-vdW-DF2 relaxed the structures, and r²SCAN+rVV10, optB88-vdW and BEEF-vdW are single points on those. The three vdW-DFs use VASP's recommended PAW datasets at 500 eV, and r²SCAN+rVV10 harder ones at 600 eV. The single points have real-space projectors, a dipole correction and on a metal a finer mesh of k-points than the relaxations. Smearing is Gaussian, of 0.15 eV on a metal and otherwise 0.03, and energies are extrapolated to none. At each density, rigid molecules with extended chains were packed from random starts, the learned potential PET-MAD-S with D3 relaxed and varied the best of those, and DFT relaxed the lowest few. The free molecule is the lowest of up to four conformers, with its chain extended. A second search on the potential began from the lowest arrangements of the heads and their protons that it had found with ethyl tails.", "known_errors": "This kind of calculation missed our marks against measured monolayers, each of which was compared at its measured density, or else at the one with the lowest energy per molecule. For 33 layers the change of work function was off by 0.5 to 0.6 eV (69 to 87%, by the functional), mostly too negative, which is about as poor as guessing one value. Only 8 of those were measured from a clean face, and there rev-vdW-DF2 was off by 0.4 eV (56%). The tilts of 22 were off by 23° (109%), mostly too large. The thicknesses of 13 were off by 18%, and the densities of 18 by 19%, both mostly too small. The energies are unchecked. A second, harder search of 55 random layers found a packing over 0.1 eV lower for 3 of them, by up to 0.3 eV (16%). It moved their changes of work function, which depend strongly on the packing, by about 0.14 eV (12%) on average, and by up to 1.6 eV. Finer k-points moved 16 layers' energies by at most 0.02 eV (0.3% on average). The layer is a perfect crystal with at most three molecules in its cell, on a flat face. So small a cell can space the heads unevenly, which overstates a layer's crowding. A real layer has disordered chains, domains and pinholes, and may rebuild the face, as thiolates do on Cu, Ag and Au by binding adatoms. The search started from the stated form of the head, with acidic protons free to move, so another form may be lower. No barrier to forming the layer, or to its falling apart, was calculated. The energies leave out the entropy that a gas loses on binding, and any solvent, so they don't by themselves say which density forms. ", "face": {"name": "bare Cu(100)", "made": "The slab was cut from the bulk crystal, with 4 atomic layers. The lowest 2 are held at the bulk's places. It keeps the lattice constants of r²SCAN+rVV10, and was relaxed again in each layer's own cell."}, "molecule": {"formula": "C₁₂H₂₇O₃P", "smiles": "OP(=O)(O)CCCCCCCCCCCC", "R": "dodecyl"}, "equation": "R–PO(OH)₂ → RPO₃H* + ½ H₂", "notation": "* marks what is on the face, and a negative energy is downhill from the clean face and the gas. A tilt is from the face's normal, and the thickness runs from the clean face's highest atom to each molecule's highest, both other than H, and is averaged over the cell's molecules. The change of work function is that of the vacuum level over the face, against that under the slab.", "layers": [{"molecules_per_nm²": 5.26, "area_per_molecule_Å²": 19.0, "molecules_in_the_cell": 2, "k_points": "8×6", "energy_of_the_equation_per_molecule_eV": {"rev-vdW-DF2": -2.64, "r²SCAN+rVV10": -2.97, "optB88-vdW": -3.2, "BEEF-vdW": -1.9}, "energy_per_area_in_rev-vdW-DF2_eV_per_nm²": -13.9, "change_of_work_function_eV": {"rev-vdW-DF2": -0.86, "r²SCAN+rVV10": -0.86, "optB88-vdW": -0.79, "BEEF-vdW": -0.68}, "work_function_of_the_clean_slab_eV": {"rev-vdW-DF2": 4.81, "r²SCAN+rVV10": 4.66, "optB88-vdW": 4.83, "BEEF-vdW": 4.73}, "tilt_of_each_tail_degrees": [23, 24], "thickness_Å": 17.3, "gauche_bonds_within_the_cell's_tails": 0, "each_molecule's_bonds_to_the_face_Å": ["O–Cu 2.04, O–Cu 2.04, O–Cu 2.07, O–Cu 2.07", "O–Cu 1.94"], "packings_relaxed_with_the_potential": 234, "DFT's_other_packings_above_it_eV_per_molecule": [0.09, 0.13, 0.25], "doubts": ["Some of these results are doubtful; see the notes after them."], "notes_on_the_results": {"doubts": ["A proton has passed between the cell's heads, which hold 0 and 2 acidic H, so the equation gives only their average form."]}}, {"molecules_per_nm²": 4.51, "area_per_molecule_Å²": 22.2, "molecules_in_the_cell": 2, "k_points": "5×7", "energy_of_the_equation_per_molecule_eV": {"rev-vdW-DF2": -2.68, "r²SCAN+rVV10": -3.02, "optB88-vdW": -3.23, "BEEF-vdW": -2.03}, "energy_per_area_in_rev-vdW-DF2_eV_per_nm²": -12.1, "change_of_work_function_eV": {"rev-vdW-DF2": -0.84, "r²SCAN+rVV10": -0.85, "optB88-vdW": -0.79, "BEEF-vdW": -0.66}, "work_function_of_the_clean_slab_eV": {"rev-vdW-DF2": 4.81, "r²SCAN+rVV10": 4.65, "optB88-vdW": 4.85, "BEEF-vdW": 4.73}, "tilt_of_each_tail_degrees": [39, 38], "thickness_Å": 15.2, "gauche_bonds_within_the_cell's_tails": 0, "each_molecule's_bonds_to_the_face_Å": ["O–Cu 1.96, O–Cu 2.05", "O–Cu 2.07, O–Cu 2.07, O–Cu 2.12"], "packings_relaxed_with_the_potential": 240, "DFT's_other_packings_above_it_eV_per_molecule": [0.07, 0.07, 0.12]}, {"molecules_per_nm²": 3.94, "area_per_molecule_Å²": 25.4, "molecules_in_the_cell": 1, "k_points": "8×8", "energy_of_the_equation_per_molecule_eV": {"rev-vdW-DF2": -2.52, "r²SCAN+rVV10": -2.86, "optB88-vdW": -3.08, "BEEF-vdW": -1.88}, "energy_per_area_in_rev-vdW-DF2_eV_per_nm²": -9.9, "change_of_work_function_eV": {"rev-vdW-DF2": -1.4, "r²SCAN+rVV10": -1.43, "optB88-vdW": -1.31, "BEEF-vdW": -1.23}, "work_function_of_the_clean_slab_eV": {"rev-vdW-DF2": 4.84, "r²SCAN+rVV10": 4.69, "optB88-vdW": 4.87, "BEEF-vdW": 4.77}, "tilt_of_each_tail_degrees": [48], "thickness_Å": 13.4, "gauche_bonds_within_the_cell's_tails": 0, "each_molecule's_bonds_to_the_face_Å": ["O–Cu 2.03, O–Cu 2.15, O–Cu 2.18"], "packings_relaxed_with_the_potential": 240, "DFT's_other_packings_above_it_eV_per_molecule": [0.03, 0.03]}], "between_the_densities": {"molecules_per_nm²_with_the_lowest_energy_per_molecule": {"rev-vdW-DF2": 4.51, "r²SCAN+rVV10": 4.51, "optB88-vdW": 4.51, "BEEF-vdW": 4.51}, "one_density_is_within_0.05_eV_of_the_lowest_in_every_method": true, "energy_of_each_added_molecule_eV": {"from 3.94 to 4.51 per nm²": {"rev-vdW-DF2": -3.8, "r²SCAN+rVV10": -4.2, "optB88-vdW": -4.3, "BEEF-vdW": -3.1}, "from 4.51 to 5.26 per nm²": {"rev-vdW-DF2": -2.4, "r²SCAN+rVV10": -2.7, "optB88-vdW": -3.0, "BEEF-vdW": -1.1}}, "note": "An added molecule's energy is a small difference between two layers, which magnifies their errors several times."}, "structure_of_one_layer": {"molecules_per_nm²": 4.51, "cell_Å": [[-7.552, 2.518, 0.0], [-2.518, -5.035, 0.0], [0.0, 0.0, 42.0]], "atoms_Å": ["Cu -6.29 -1.26 1.00 held", "Cu -5.04 0.00 2.78 held", "Cu -3.79 1.25 4.65", "Cu -5.04 -2.51 6.35", "Cu -6.29 1.26 1.00 held", "Cu -7.55 -2.52 2.78 held", "Cu -6.28 -1.24 4.63", "Cu -5.05 -0.00 6.51", "Cu -3.78 -1.26 1.00 held", "Cu -2.52 0.00 2.78 held", "Cu -3.78 -3.78 4.62", "Cu -2.55 -2.53 6.48", "Cu -3.78 1.26 1.00 held", "Cu -5.04 -2.52 2.78 held", "Cu -3.76 -1.25 4.66", "Cu -2.48 0.01 6.48", "Cu -1.26 -1.26 1.00 held", "Cu 0.00 0.00 2.78 held", "Cu -8.81 -1.25 4.62", "Cu -7.56 0.03 6.47", "Cu -3.78 -3.78 1.00 held", "Cu -2.52 -2.52 2.78 held", "Cu -1.27 -1.28 4.66", "Cu 0.00 -0.02 6.38", "Cu -8.81 -1.26 1.00 held", "Cu -7.55 0.00 2.78 held", "Cu -6.29 1.25 4.66", "Cu -7.53 -2.53 6.45", "O -7.52 -4.65 8.52", "P -6.27 -5.19 9.26", "O -4.98 -5.15 8.44", "O -6.55 -6.68 9.75", "C -6.06 -4.18 10.74", "C -4.86 -4.57 11.61", "C -4.59 -3.51 12.69", "C -3.44 -3.87 13.63", "C -3.14 -2.77 14.64", "C -2.02 -3.12 15.62", "C -1.73 -2.01 16.63", "C -0.63 -2.35 17.62", "C -0.34 -1.23 18.62", "C 0.74 -1.57 19.64", "C 1.02 -0.43 20.63", "C 2.11 -0.76 21.65", "H -6.01 -7.38 9.23", "H -5.93 -3.16 10.36", "H -7.00 -4.20 11.32", "H -3.97 -4.69 10.98", "H -5.04 -5.55 12.09", "H -5.51 -3.34 13.28", "H -4.37 -2.55 12.18", "H -2.53 -4.09 13.04", "H -3.68 -4.81 14.17", "H -4.06 -2.53 15.21", "H -2.87 -1.84 14.10", "H -1.10 -3.36 15.06", "H -2.29 -4.05 16.17", "H -2.66 -1.76 17.18", "H -1.45 -1.08 16.08", "H 0.30 -2.61 17.08", "H -0.91 -3.27 18.18", "H -1.28 -0.97 19.15", "H -0.05 -0.32 18.07", "H 1.68 -1.83 19.11", "H 0.45 -2.48 20.21", "H 1.30 0.47 20.06", "H 0.08 -0.18 21.16", "H 2.29 0.09 22.33", "H 3.06 -1.00 21.14", "H 1.83 -1.63 22.26", "O -10.07 -0.83 8.39", "P -8.78 -1.34 9.07", "O -7.56 -1.30 8.12", "O -8.98 -2.82 9.59", "C -8.49 -0.31 10.52", "C -7.34 -0.74 11.44", "C -7.09 0.29 12.54", "C -6.02 -0.12 13.55", "C -5.71 0.98 14.56", "C -4.62 0.61 15.58", "C -4.31 1.73 16.57", "C -3.21 1.39 17.57", "C -2.93 2.51 18.56", "C -1.83 2.18 19.58", "C -1.56 3.33 20.56", "C -0.46 3.01 21.58", "H -8.40 -3.55 9.14", "H -8.31 0.71 10.12", "H -9.44 -0.27 11.08", "H -6.42 -0.88 10.84", "H -7.58 -1.73 11.88", "H -8.04 0.48 13.08", "H -6.81 1.25 12.07", "H -5.09 -0.41 13.02", "H -6.35 -1.04 14.09", "H -6.64 1.26 15.10", "H -5.40 1.90 14.02", "H -3.70 0.33 15.04", "H -4.93 -0.30 16.13", "H -5.24 2.00 17.12", "H -4.02 2.64 16.01", "H -2.28 1.13 17.02", "H -3.50 0.47 18.12", "H -3.86 2.78 19.10", "H -2.63 3.42 18.00", "H -0.90 1.92 19.05", "H -2.12 1.28 20.15", "H -1.27 4.23 19.98", "H -2.49 3.59 21.08", "H -0.28 3.86 22.25", "H 0.49 2.77 21.08", "H -0.74 2.15 22.20"]}, "run_times": ["rev-vdW-DF2 relaxation of a molecule in VASP, with the learned potential PET-MAD-S choosing the steps, 4 runs (43 atoms): 391 to 605 s each on 32 vCPUs (AMD EPYC, Intel Xeon).", "single points of a molecule in VASP, in rev-vdW-DF2, optB88-vdW, BEEF-vdW (43 atoms): 412 s on 32 vCPUs (AMD EPYC).", "single points of a molecule in VASP, in r²SCAN+rVV10 (43 atoms): 683 s on 32 vCPUs (AMD EPYC).", "rev-vdW-DF2 relaxation of a molecule in VASP, with the learned potential PET-MAD-S choosing the steps (2 atoms): 160 s on 8 vCPUs (AMD EPYC).", "single points of a molecule in VASP, in rev-vdW-DF2, optB88-vdW, BEEF-vdW (2 atoms): 206 s on 8 vCPUs (AMD EPYC).", "single points of a molecule in VASP, in r²SCAN+rVV10 (2 atoms): 183 s on 8 vCPUs (AMD EPYC).", "search over packings with the learned potential PET-MAD-S and D3, 12 runs (48 to 112 atoms): 271 to 1,122 s each on 32 vCPUs (AMD EPYC, Intel Xeon).", "rev-vdW-DF2 relaxation in VASP, with the learned potential PET-MAD-S choosing the steps, 12 runs (58 to 112 atoms): 1,600 to 9,741 s each on 32 vCPUs (AMD EPYC, Intel Xeon).", "rev-vdW-DF2 relaxation in VASP, with the learned potential PET-MAD-S choosing the steps, 8 runs (16 to 28 atoms): 561 to 1,261 s each on 16 vCPUs (AMD EPYC).", "single points in VASP, in rev-vdW-DF2, optB88-vdW, BEEF-vdW, 4 runs (58 to 112 atoms): 1,492 to 3,458 s each on 32 vCPUs (AMD EPYC).", "single points in VASP, in r²SCAN+rVV10, 6 runs (16 to 112 atoms): 675 to 3,395 s each on 32 vCPUs (AMD EPYC, Intel Xeon).", "single points in VASP, in rev-vdW-DF2, with spin, 3 runs (58 to 112 atoms): 797 to 994 s each on 32 vCPUs (AMD EPYC).", "single points in VASP, in rev-vdW-DF2, optB88-vdW, BEEF-vdW, 4 runs (16 to 28 atoms): 1,413 to 3,176 s each on 16 vCPUs (AMD EPYC, Intel Xeon).", "search over packings with the learned potential PET-MAD-S and D3, 6 runs (28 to 58 atoms): 141 to 482 s each on 16 vCPUs (AMD EPYC, Intel Xeon)."]}